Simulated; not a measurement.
{"formula": "MgRhPt", "space_group": "Imma", "property": "Bader charges", "method": {"name": "r²SCAN, with Bader's analysis of the density", "program": "our DFT code", "known_error": "In our tests on over 100 crystals, our DFT code's and VASP's mean charges of an element differed by 0.01 e in the median, and by about 0.3 e at most, in perchlorates, where our DFT code's match a calculation with all the electrons."}, "notes": ["A Bader charge is not an oxidation state: in a salt it's usually smaller, and in an alloy it also counts how the atoms share the space.", "Our own script averages the atoms' charges, and gives any maximum of the density on a bond between two like atoms of a non-metal or metalloid to those atoms.", "Electrons between the atoms, as in an electride, count as an atom's unless the density has a maximum there.", "The values leave out spin–orbit coupling."], "values": {"mean_charges_e": {"Mg": 1.65, "Rh": -0.64, "Pt": -1.02}, "mean_basin_volumes_Å3": {"Mg": 6.1, "Pt": 23.1, "Rh": 20.2}}, "structure": {"cell": {"a": 5.22, "b": 5.136, "c": 7.367}, "sites": [["Mg", "4e", 0, 0.25, 0.6296], ["Pt", "4c", 0.25, 0.25, 0.25], ["Rh", "4a", 0, 0, 0]], "relaxed_in": "r²SCAN", "starting_structure": "a guess, made by putting other elements into a structure that a learned potential had relaxed, and scaling its cell"}, "ground_state": {"method": "r²SCAN", "program": "our DFT code", "energy_above_hull_meV_per_atom": 155, "magnetic_order": "none"}, "run_times": {"this_property": ["Our DFT code, r²SCAN single point with Bader charges (6 atoms, 10×10×10 k-mesh): 21 s on 4 vCPUs (AMD EPYC)."]}}